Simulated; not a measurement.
{"material": "perovskite KNbO₃, stress-free", "wanted": "its energy against competing phases", "series": ["perovskite KMO₃, stress-free: M changes", "perovskite ANbO₃, stress-free: A changes"], "method": "Plane-wave PAW DFT in VASP 6.6.1 (a patched build, r10), at 0 K and without spin, in a neutral periodic cell, K₄Nb₄O₁₂. It has a cutoff of 600 eV, mostly the GW potentials, a correction for Pulay stress, and 16 k-points, moved a quarter of a step off Γ. The learned potential PET-MAD searched for distortions from 34 shaken starts, and PBEsol relaxed its lowest 3 minima and went on from the lowest. Each functional relaxed the atoms and the lattice itself, and went on downhill wherever a vibration at Γ was unstable, alone or with a strain, whose stiffness was taken from the learned potential. So only distortions with this cell's period were tried. PBEsol then relaxed the cell again from the forms into which a field of 1 MV/cm, in any functional, had switched it while storing under a quarter of its work. The forms that the field gave in the LDA were also relaxed in their own functional. None ended in another form of this phase that was clearly lower. Each other phase has its own search and relaxations, in a cell and on a k-mesh of its own. The ilmenite-type, 4H hexagonal and defect-pyrochlore cells had no test of their vibrations in DFT. HSE06's energies are for the r²SCAN+rVV10 structures, as PBEsol's on a fine k-mesh plus the hybrid's change from it on a coarse one.", "definitions": "A formula unit is that of the undoped host, KNbO₃, with its share of any added or missing atoms. Energies have no zero-point or thermal part, and no surfaces. A cell's framework is the bonds of the cations on Nb's sites, up to 1.3 times each one's mean length. The cell counts as its phase while it keeps most of the ideal framework's bonds, gains few others, and keeps roughly its shape, so it may be tilted, distorted, or rebuilt around a dopant. Coordinations are Hoppe's effective ones.", "known_errors": ["These energies have no check against measurements for such oxides.", "In four cases, finer k-meshes moved these energies by up to 1.5 meV per formula unit (6% of that difference), and HSE06's by up to 4 meV (1% of that one).", "The learned potential slightly favours polar forms. Of the first 135 cells that were searched again from another seed, two ended lower, by 1 and 4 meV per formula unit. "], "the ilmenite-type phase's energy over the perovskite one's, in meV per formula unit": {"r²SCAN+rVV10": 257.6, "PBEsol": 116.7, "LDA": 269.9, "HSE06": 3.5, "methods_agree_on_the_sign": "yes"}, "the 4H hexagonal phase's energy over the perovskite one's, in meV per formula unit": {"r²SCAN+rVV10": 526.3, "PBEsol": 425.3, "LDA": 590.2, "HSE06": 359.3, "methods_agree_on_the_sign": "yes"}, "the defect-pyrochlore phase's energy over the perovskite one's, in meV per formula unit": {"r²SCAN+rVV10": 385.3, "PBEsol": 263.5, "LDA": 368.0, "HSE06": 170.9, "methods_agree_on_the_sign": "yes"}, "each_phase_in_r²SCAN+rVV10": {"perovskite": {"space_group": "R3m", "a_b_c_A": [4.007, 4.007, 4.006], "volume_per_formula_unit_A3": 64.34, "mean_bond_A_and_coordination": {"K": [2.828, 11.8], "Nb": [1.969, 5.4]}, "framework's_bonds": {"ideal": 24, "lost": 0, "new": 0}, "largest_shift_from_an_ideal_site_A": 0.18, "HSE06_gap_eV": 3.57}, "ilmenite-type": {"space_group": "R-3", "a_b_c_A": [5.444, 5.444, 17.493], "volume_per_formula_unit_A3": 74.83, "mean_bond_A_and_coordination": {"K": [2.705, 6.3], "Nb": [1.975, 5.5]}, "framework's_bonds": {"ideal": 12, "lost": 0, "new": 0}, "largest_shift_from_an_ideal_site_A": 0.27, "HSE06_gap_eV": 5.58}, "4H hexagonal": {"space_group": "P2_1", "a_b_c_A": [5.915, 5.833, 9.664], "volume_per_formula_unit_A3": 71.76, "mean_bond_A_and_coordination": {"K": [2.95, 11.5], "Nb": [1.95, 5.0]}, "framework's_bonds": {"ideal": 24, "lost": 0, "new": 0}, "largest_shift_from_an_ideal_site_A": 0.27, "HSE06_gap_eV": 4.02}, "defect-pyrochlore": {"space_group": "Cc", "a_b_c_A": [10.571, 10.576, 10.586], "volume_per_formula_unit_A3": 73.97, "mean_bond_A_and_coordination": {"K": [2.712, 6.0], "Nb": [1.977, 5.8]}, "framework's_bonds": {"ideal": 24, "lost": 0, "new": 0}, "largest_shift_from_an_ideal_site_A": 0.13, "HSE06_gap_eV": 4.8}}, "run_times": ["a search with the learned potential PET-MAD, 4 runs (10 to 20 atoms): 36 to 110 s each on 16 vCPUs (AMD EPYC, Intel Xeon).", "PBEsol relaxation in VASP, 15 runs (10 to 20 atoms): 52 to 534 s each on 16 vCPUs (AMD EPYC, Intel Xeon).", "PBEsol forces on displaced atoms in VASP, 2 runs (20 atoms): 677 to 854 s each on 16 vCPUs (AMD EPYC).", "r²SCAN+rVV10 relaxation in VASP, 5 runs (10 to 20 atoms): 334 to 1,376 s each on 16 vCPUs (AMD EPYC, Intel Xeon).", "PBEsol permittivity and Born charges by perturbation theory in VASP, 2 runs (20 atoms): 588 to 769 s each on 16 vCPUs (AMD EPYC).", "r²SCAN+rVV10 forces on displaced atoms in VASP, 2 runs (20 atoms): 807 to 906 s each on 16 vCPUs (AMD EPYC).", "r²SCAN+rVV10 relaxation under constant forces in VASP, 2 runs (20 atoms): 735 to 1,046 s each on 16 vCPUs (AMD EPYC).", "PBEsol relaxation under constant forces in VASP, 2 runs (20 atoms): 197 to 232 s each on 16 vCPUs (AMD EPYC).", "LDA relaxation in VASP, 6 runs (10 to 20 atoms): 59 to 500 s each on 16 vCPUs (AMD EPYC, Intel Xeon).", "LDA forces on displaced atoms in VASP (20 atoms): 559 s on 16 vCPUs (AMD EPYC).", "LDA permittivity and Born charges by perturbation theory in VASP (20 atoms): 540 s on 16 vCPUs (AMD EPYC).", "LDA relaxation under constant forces in VASP, 2 runs (20 atoms): 206 to 483 s each on 16 vCPUs (AMD EPYC).", "r²SCAN+rVV10 levels on a fine mesh in VASP (20 atoms): 361 s on 16 vCPUs (AMD EPYC).", "PBEsol levels on a fine mesh in VASP, 5 runs (10 to 20 atoms): 77 to 314 s each on 16 vCPUs (AMD EPYC).", "LDA levels on a fine mesh in VASP (20 atoms): 209 s on 16 vCPUs (AMD EPYC).", "HSE06 single point in VASP, 4 runs (10 to 20 atoms): 338 to 614 s each on 32 vCPUs (AMD EPYC, Intel Xeon).", "dielectric-dependent hybrid single point in VASP (20 atoms): 259 s on 32 vCPUs (Intel Xeon).", "PBEsol levels corrected by G₀W₀ in VASP (5 atoms): 753 s on 32 vCPUs (AMD EPYC)."]}